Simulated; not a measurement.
{"reaction": "MoO2Cl2 + HCHO → Mo(HCOO)(OH)Cl2", "what": "[3+2] addition in the gas: the H–HCO bond of HCHO splits between two oxo ligands, which reduces the Mo.", "abbreviations": {"HCOO": "formate"}, "about": "One reaction of two uncharged molecules in the gas. The first is a precursor for atomic layer or chemical vapour deposition, a fragment of one or the product of its earlier exchanges, and the other a co-reactant, etchant, by-product or radical that it may meet. Such reactions run where doses overlap, and are only analogues of those on a surface. The reaction was listed by rule, so the same pair may react faster in another way, and its molecules may never have been made. Each is taken as a monomer, though some, such as BH3 and many of Al's, dimerise. Formulas show which atoms are joined, and no multiple bonds.", "method": {"program": "PySCF 2.15.1, in Gaussian basis sets with density fitting. Elements beyond Kr have scalar-relativistic core potentials, and lighter ones no relativity.", "search": "The learned potential OrbMol-v2 searched each molecule's shapes, conformers and spins. It sought the path from random guesses with the bonds half made, and by drawing the free molecules together, and followed each saddle down on both sides. Isomers of one complex are taken to interconvert freely.", "structures": "The lowest few forms of each molecule and the lowest path's saddles were relaxed in ωB97X-D3(BJ), in def2-TZVP with def2-SVP on C and H. So were that path's intermediates, and the reactants' complex and the deepest one where the potential binds them by over 34 kJ/mol, in one whole spin. That functional also gave the harmonic vibrations (by finite differences), the dipoles, the Mayer bond orders and the Hirshfeld charges, whose free atoms are spherical, spin-restricted Hartree–Fock ones.", "energies": "Single points on those structures in def2-TZVPD, with no counterpoise correction. ωB97M-V is the main method, and each molecule has the spin that is lowest in it. Open shells are unrestricted, and so is a singlet saddle, pair's complex or molecule with a partly filled d shell, where ωB97X-D3(BJ) finds that lower. Those states were tested for stability only in that functional, from which the others start. The d⁰ molecules of Cr, Ru and Os were tested too, unless a doubt says otherwise, but are taken as open shells only where all four functionals prefer that by 8 kJ/mol or more, since exact exchange favours it. Other singlet molecules are restricted and untested. r²SCAN has no exact exchange, and usually puts barriers too low. Spin–orbit coupling is left out, but for the levels of free O, OH and halogen atoms, which are from separate first-order PBE0 runs in our DFT code.", "CCSD(T)": "On restricted Hartree–Fock orbitals with a frozen core, in def2-TZVPP, plus MP2's change on going to def2-QZVPP. It isn't extrapolated to a complete basis. Transition metals' outer s and p shells, and the d shells of Ga to Br and In to I, are correlated in these valence bases with no counterpoise correction, which overbinds their saddles and complexes (by up to 26 kJ/mol, or 39%, in a few tests in MP2).", "thermal_terms": "Ideal gases at 1 bar, of rigid rotors with unscaled harmonic vibrations, each in one conformer. The entropy of modes under about 100 cm⁻¹ is damped by Grimme's formula. All the methods share these terms.", "rates": "Transition-state theory from the free reactants over each saddle, with Eckart's tunnelling. That is in series with their meeting, as hard spheres 5 Å across, and with the products' parting, by detailed balance with such a meeting (or for a single product, with its falling apart at kT/h). They're forward rates, in the limit of high pressure, with any complex in a steady state. An error of 10 kJ/mol changes one eightfold at 300 °C. The shared entropies' error can be tenfold too, and isn't in the spread."}, "known_errors": ["Against measurements on small molecules, ωB97M-V missed three of our five marks. Its reaction enthalpies are off by 7 kJ/mol on average (8%) in 27 cases with no transition metal, which passed, and by 20 (24%) in 14 with one, which missed. Its 16 rates of abstraction are off threefold on average, which passed. Its 12 other rates are off twentyfold, and their changes between like cases by 106%, which missed. The worst are its only two of transition metals: Ti(NMe2)4 with NH3 is ten million times too slow, for no known reason, and Fe(CO)4 with H2, which changes spin, 20,000 times too fast. Its 20 activation energies are off by 7 kJ/mol (42%), which missed. In that order CCSD(T), which lacks that Ti case, is off by 6%, 16%, elevenfold, eightfold and 21%. Four more cases have no calculated rate. Nearly all the rates are of silanes and germanes, and none is of Mo, W, Ru, Rh or Ir, nor of an exchange between centres, a silylation, an addition to an oxo or a transfer of O.", "In 47 random cases with a rate, most of them small, a separate search from other random starts gave one over ten times higher in 1 (2%), by 300,000 times, and over ten times lower in 2.", "DFT refines only the potential's lowest saddle for a stage, unless that fails. "], "molecules": {"MoO2Cl2": {"spin": "singlet", "charges_e": ["Mo +0.89"], "dipole_D": 1.02, "symmetry_number": 2}, "HCHO": {"spin": "singlet", "reacting_bonds": ["H–C 1.12 Å, order 0.94"], "dipole_D": 2.44, "symmetry_number": 2}, "Mo(HCOO)(OH)Cl2": {"spin": "triplet", "other_spins_over_it_kJ_mol": {"singlet, as one determinant that mixes spins (⟨S²⟩ is 1.00 in ωB97M-V), so the pure spin's gap can be twice this": {"ωB97M-V": 36.1, "PW6B95-D3(BJ)": 33.6, "PBE0-D3(BJ)": 36.9, "r²SCAN-D4": 43.1}}, "reacting_bonds": ["H–O 0.97 Å, order 0.94", "C–O 1.29 Å, order 1.26"], "charges_e": ["Mo +0.73", "C +0.20"], "dipole_D": 4.22, "symmetry_number": 1}}, "the_parted_bond_in_the_product": "H–C 3.48 Å, order 0.00", "reaction_enthalpy_at_298_K_kJ_mol": {"ωB97M-V": -68.9, "PW6B95-D3(BJ)": -49.8, "PBE0-D3(BJ)": -55.9, "r²SCAN-D4": -17.2, "CCSD(T)": -6.5, "range": "62.4 kJ/mol, 157% of their mean size", "signs": "agree"}, "of_which_zero_point_kJ_mol": 10.9, "reaction_entropy_at_298_K_J_mol_K": -140.2, "ωB97M-V_reaction_free_energy_at_1_bar_kJ_mol": {"100 °C": -16.2, "200 °C": -1.8, "300 °C": 12.3, "400 °C": 26.3}, "paths": [{"whole_spin": "singlet", "tries": 192, "path": "The lowest found. A lower one may exist.", "stages": [{"saddle_between": "the reactants' complex and an intermediate that of the reacting bonds has only the old H–C and the new C–O, by descents in DFT", "imaginary_mode_cm-1": "420i", "enthalpy_over_the_free_reactants_at_298_K_kJ_mol": {"ωB97M-V": 70.2, "PW6B95-D3(BJ)": 67.0, "PBE0-D3(BJ)": 60.8, "r²SCAN-D4": 48.9, "CCSD(T)": 72.9, "range": "24.0 kJ/mol, 38% of their mean size", "signs": "agree"}, "of_which_zero_point_kJ_mol": 8.7, "entropy_at_298_K_J_mol_K": -165.9, "parting": ["H–C 1.11 Å, order 0.92"], "forming": ["H–O 3.10 Å, order 0.00", "C–O 1.86 Å, order 0.37"], "other_bonds_between_the_two": ["Mo–O 2.14 Å, order 0.54"], "charge_on_the_first_reactants_atoms_e": -0.04, "structure_Å": "Mo 0.00 0.00 0.00; Cl 2.08 0.80 0.30; Cl -0.72 1.07 1.88; O 0.32 -1.68 -0.35; O -0.48 0.75 -1.39; C -1.50 -2.02 -0.31; H -1.63 -2.13 -1.40; H -1.42 -2.96 0.27; O -1.89 -0.95 0.28"}, {"saddle_between": "an intermediate that of the reacting bonds has only the old H–C and the new C–O and the product, by descents in DFT", "imaginary_mode_cm-1": "1693i", "enthalpy_over_the_free_reactants_at_298_K_kJ_mol": {"ωB97M-V": 202.4, "PW6B95-D3(BJ)": 185.7, "PBE0-D3(BJ)": 176.2, "r²SCAN-D4": 165.8, "CCSD(T)": 196.0, "range": "36.6 kJ/mol, 20% of their mean size", "signs": "agree"}, "of_which_zero_point_kJ_mol": 3.6, "entropy_at_298_K_J_mol_K": -187.2, "parting": ["H–C 1.46 Å, order 0.49"], "forming": ["H–O 1.33 Å, order 0.43", "C–O 1.33 Å, order 1.05"], "other_bonds_between_the_two": ["Mo–C 2.37 Å, order 0.20", "Mo–O 1.98 Å, order 0.87"], "charge_on_the_first_reactants_atoms_e": 0.0, "structure_Å": "Mo 0.00 0.00 0.00; Cl 0.37 0.86 2.03; Cl -2.01 0.62 -0.74; O 1.26 0.38 -1.12; O 1.23 -1.48 0.48; C 1.06 -1.99 -0.73; H 1.45 -2.99 -0.98; H 1.70 -0.85 -1.38; O -0.16 -1.62 -1.13"}], "lowest_complexes_found": [{"what": "the reactants' complex", "enthalpy_over_the_free_reactants_at_298_K_kJ_mol": {"ωB97M-V": -33.3, "PW6B95-D3(BJ)": -30.0, "PBE0-D3(BJ)": -28.9, "r²SCAN-D4": -32.4, "range": "4.4 kJ/mol, 14% of their mean size", "signs": "agree"}, "entropy_at_298_K_J_mol_K": -144.9, "parting": ["H–C 1.11 Å, order 0.93"], "forming": ["H–O 2.44 Å, order 0.00", "C–O 4.99 Å, order 0.00"], "other_bonds_between_the_two": ["Mo–O 2.56 Å, order 0.19"], "charge_on_the_first_reactants_atoms_e": -0.14}, {"what": "an intermediate that of the reacting bonds has only the old H–C and the new C–O", "enthalpy_over_the_free_reactants_at_298_K_kJ_mol": {"ωB97M-V": 10.7, "PW6B95-D3(BJ)": 3.6, "PBE0-D3(BJ)": -8.5, "r²SCAN-D4": -14.0, "range": "24.7 kJ/mol, 268% of their mean size", "signs": "differ"}, "entropy_at_298_K_J_mol_K": -168.2, "parting": ["H–C 1.10 Å, order 0.93"], "forming": ["H–O 3.80 Å, order 0.00", "C–O 1.42 Å, order 0.86"], "other_bonds_between_the_two": ["Mo–O 1.95 Å, order 0.92"], "charge_on_the_first_reactants_atoms_e": 0.09}]}, {"whole_spin": "triplet", "tries": 192, "path": "The lowest found. A lower one may exist.", "stages": [{"saddle_between": "the reactants' complex and an intermediate that of the reacting bonds has only the old H–C and the new C–O, by descents in DFT", "imaginary_mode_cm-1": "359i", "enthalpy_over_the_free_reactants_at_298_K_kJ_mol": {"ωB97M-V": 231.8, "PW6B95-D3(BJ)": 234.9, "PBE0-D3(BJ)": 232.0, "r²SCAN-D4": 236.6, "CCSD(T)": 263.8, "range": "32.0 kJ/mol, 13% of their mean size", "signs": "agree"}, "of_which_zero_point_kJ_mol": 4.6, "entropy_at_298_K_J_mol_K": -145.6, "parting": ["H–C 1.10 Å, order 0.93"], "forming": ["H–O 2.96 Å, order 0.00", "C–O 2.01 Å, order 0.28"], "other_bonds_between_the_two": ["Mo–O 2.18 Å, order 0.38"], "charge_on_the_first_reactants_atoms_e": -0.17, "spin_on_them": 1.81, "structure_Å": "Mo 0.00 0.00 0.00; Cl -1.38 0.62 1.69; Cl -1.60 -0.75 -1.42; O 0.71 1.39 -0.50; O 1.04 -1.01 1.35; C 2.42 -1.40 -0.05; H 2.92 -2.34 0.25; H 2.95 -0.45 0.11; O 1.40 -1.47 -0.79"}, {"saddle_between": "an intermediate that of the reacting bonds has only the old H–C and the new C–O and the product, by descents in DFT", "imaginary_mode_cm-1": "2122i", "enthalpy_over_the_free_reactants_at_298_K_kJ_mol": {"ωB97M-V": 236.1, "PW6B95-D3(BJ)": 224.7, "PBE0-D3(BJ)": 204.2, "r²SCAN-D4": 210.4, "CCSD(T)": 276.2, "range": "72.0 kJ/mol, 31% of their mean size", "signs": "agree"}, "of_which_zero_point_kJ_mol": -6.6, "entropy_at_298_K_J_mol_K": -147.7, "parting": ["H–C 1.33 Å, order 0.53"], "forming": ["H–O 1.38 Å, order 0.30", "C–O 1.42 Å, order 0.83"], "charge_on_the_first_reactants_atoms_e": -0.1, "spin_on_them": 1.27, "structure_Å": "Mo 0.00 0.00 0.00; Cl -1.63 1.27 0.89; Cl -0.42 -0.89 -2.02; O 1.52 1.05 -0.13; O 0.90 -1.01 1.07; C 2.75 0.51 0.34; H 3.24 -0.11 -0.44; H 2.16 -0.45 1.04; O 3.46 1.19 1.12"}]}], "rates": {"whole_spin": "singlet", "°C": [100, 200, 300, 400], "log10_rate_constant_cm3_per_molecule_and_s": {"ωB97M-V": [-43.2, -37.7, -33.9, -31.2], "PW6B95-D3(BJ)": [-40.9, -35.9, -32.4, -29.9], "PBE0-D3(BJ)": [-39.6, -34.9, -31.6, -29.2], "r²SCAN-D4": [-38.2, -33.7, -30.6, -28.3], "CCSD(T)": [-42.3, -37.0, -33.4, -30.7], "range": [5.0, 4.0, 3.3, 2.9]}, "ωB97M-V_log10_chance_per_collision": [-33.8, -28.4, -24.7, -21.9], "ωB97M-V_limited_at_300_°C_by": "a saddle", "ωB97M-V_tunnelling_factor_at_the_highest_saddle": [22.0, 4.2, 2.4, 1.8]}, "doubts": ["A single product has to lose its energy in collisions, so at a reactor's low pressure the rate can be far lower, or the product may fall apart in another way.", "Some of these results are doubtful; see the notes after them."], "notes_on_the_results": {"doubts": ["The rate is the singlet path's, which the products in their lowest spins can reach only by a change of spin. That crossing wasn't calculated, and can make it far slower, unless they can first form in that spin at little cost."]}, "run_times": ["search over shapes, conformers and spins, with the learned potential OrbMol-v2, 3 runs (4 to 9 atoms): 11 to 65 s each on 4 vCPUs (AMD EPYC).", "ωB97X-D3(BJ) relaxations and vibrations, and single points in four functionals, in PySCF (5 atoms): 182 s on 8 vCPUs (Intel Xeon).", "ωB97X-D3(BJ) relaxations and vibrations, and single points in four functionals, in PySCF (4 atoms): 22 s on 4 vCPUs (AMD EPYC).", "ωB97X-D3(BJ) relaxations and vibrations, and single points in four functionals, in PySCF (9 atoms): 2,382 s on 16 vCPUs (Intel Xeon).", "search for a reaction's path, with the learned potential OrbMol-v2, 4 runs (9 atoms): 174 to 282 s each on 16 vCPUs (AMD EPYC, Intel Xeon).", "ωB97X-D3(BJ) saddle search and vibrations, and single points in four functionals, in PySCF, 4 runs (9 atoms): 1,489 to 4,874 s each on 8 vCPUs (AMD EPYC).", "ωB97X-D3(BJ) relaxation of a complex, its vibrations, and single points in four functionals, in PySCF, 2 runs (9 atoms): 724 to 756 s each on 8 vCPUs (AMD EPYC).", "CCSD(T) in a triple-zeta basis, and MP2 in that and a quadruple-zeta one, in PySCF, 2 runs (9 atoms): 1,477 to 2,246 s each on 16 vCPUs (AMD EPYC, Intel Xeon).", "CCSD(T) in a triple-zeta basis, and MP2 in that and a quadruple-zeta one, in PySCF, 3 runs (9 atoms): 2,977 to 6,616 s each on 32 vCPUs (AMD EPYC, Intel Xeon).", "CCSD(T) in a triple-zeta basis, and MP2 in that and a quadruple-zeta one, in PySCF (5 atoms): 304 s on 8 vCPUs (AMD EPYC).", "CCSD(T) in a triple-zeta basis, and MP2 in that and a quadruple-zeta one, in PySCF (4 atoms): 10 s on 4 vCPUs (AMD EPYC)."]}